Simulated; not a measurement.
{"film": "amorphous InGaZnO₄", "defect": "an added H₂ molecule", "series": "H₂ molecules in amorphous InGaZnO₄, from site to site", "method": "Plane-wave PAW DFT in our DFT code, at the one k-point (¼, ¼, ¼) and at the film's own fixed lattice. r²SCAN found the structures, with the middle of a smooth cutoff at 330 eV in the searches and then at 540 eV. HSE06, DD-PBE0 and HISS are single points at those structures, at 510 eV. DD-PBE0 has 1/ε∞ = 0.276 of exact exchange, by the film's calculated ε∞, and HISS is a double range-separated hybrid. An even number of electrons was relaxed without spin, and then tested for a lower magnetic state in r²SCAN, but in the hybrids only at saddles with a narrow gap. \"HSE06, relaxed\" is no single point, but has each structure converged again in HSE06. At each charge DFT relaxed starting structures about the site, and for a full shell that stayed there a learned potential proposed more. The lowest form at the site was taken, which needn't be the lowest in the cell. Where hops were searched, it then settled, step by step, into any lower minimum that it reaches with its electrons kept, either over less than 0.2 eV or, if that minimum is no hop away, by a way no higher than its lowest hop. Values are for the settled form unless they say otherwise. Only intact H₂ was searched, and a split pair may lie lower. Its turning is treated as a harmonic vibration, which is crude in a wide void. A hop moves an O or H by over 1.5 Å to another site, or changes what an H is bonded to. It keeps any trapped electrons at every minimum and saddle on its way, and in r²SCAN has a barrier back of at least 0.15 eV. Its barrier is r²SCAN's highest saddle over the start, with no zero-point energy or correction for images. Where it has several, those within 0.1 eV of that one were tested too, and some lower ones, as where its prefactor is large. Its rate adds the waiting time over any of them that lengthens the wait by a quarter or more in some method. An untested one may still be the slowest. A rate is along that one way, and counts no time in any minimum but the start. A hop's end may fall further. A single hop may be undone, so these aren't the activation energies of diffusion. Climbing-image nudged elastic bands (NEBs) ran towards the likeliest neighbouring minima. A saddle was sought at each hump, and any that converged was relaxed down both sides, until saddles, or NEBs with no hump, joined the two ends, or a few rounds had run. The lowest hops found are given, with each sort of end in turn. Rates are from harmonic transition-state theory with quantum modes and no thermal expansion, times Skodje and Truhlar's tunnelling factor for a parabolic barrier. A prefactor is one saddle's rate divided by exp(−barrier/kT), so it includes the zero-point energy, which the barrier leaves out. Every method's rate has r²SCAN's prefactor, in which any other mode within 15 cm⁻¹ of zero counts as 15. The modes are the whole cell's, at the lower cutoff. Structures and charges are r²SCAN's. In, Ga and Zn count as bonded to O within 2.65, 2.35 and 2.5 Å, and to H within 2.45, 2.2 and 2.25. A bond to O is broken or made if it passes that by 0.15 Å on both sides. Coordinates are in Å from the O, the vacant site, the H or the middle of two H.", "film's_making": "The film is modelled by 8 cubic, periodic and stoichiometric cells of 168 atoms, with no surface and no hydrogen of their own. A learned potential cooled each from a melt, at 10 K/ps from 1,900 to 700 K, at no pressure. r²SCAN relaxed the cells to zero pressure, though a cube keeps a shear stress of about 1 GPa, and aged them: it put a vacancy (neutral, and +2) or a proton at each O, or a hydride beside each metal atom, relaxed, undid that and relaxed again, and kept any form that was over 0.04 eV lower with no O–O or metal–metal bond. A wider search can still find lower ones. A sputtered or ALD film isn't made so, and its structure may differ.", "known_errors": "At 34 sites r²SCAN's search was repeated with twice the effort and another seed. Of their 50 lowest barriers, 37 stayed within 0.05 eV. The rest moved by a median of 24%, and three several-fold, mostly as the defect began in another form. At the full cutoff and with opposite finite differences, 12 hops' r²SCAN prefactors moved by 0.08 of a decade (root mean square; 20%), but the harmonic approximation itself wasn't tested. Converged again in cells eight times as large, in r²SCAN at the lower cutoff, 61 barriers moved by 0.10 eV (root mean square; 12% of their mean), and most where the defect rearranges the film widely. Nine more had saddles whose filled level lay over r²SCAN's conduction edge or within 0.3 eV of it, and at least four of those ionised. Even with their electrons kept at the defect, the nine fell by 25% on average (17% in HSE06 at those structures), and two by over 75%. At the same structures, 31 r²SCAN barriers differed in VASP by 0.05 eV (root mean square; 6%). Against the RPA at the same structures, 36 barriers of defects with H were on average 12% lower in r²SCAN, and 7 to 8% in HSE06 and DD-PBE0, while HISS's scattered by 12%. For 24 of bare vacancies, the root mean square difference was 5% in HSE06 and DD-PBE0, 10% in r²SCAN and 14% in HISS.", "lab_check": "We found no measured barrier or rate that is known to be this defect's, so these values are unchecked. Models of films' anneals and transistors' drift that were built on like calculations have missed their tests against measurements.", "cell": {"atoms": "In24 Ga24 Zn24 O96", "side_Å": 12.96, "film's_density_g/cm³": 5.84}, "site": "cell 4, site 75, an O that was chosen beside its cell's widest void", "charges": [{"charge": "0", "start": {"hydrogen_is": "H₂", "hydrogen": [{"nearest_O_Å": 2.258, "other_H_Å": 0.752, "Bader_charge_e": 0.05}, {"nearest_O_Å": 2.638, "other_H_Å": 0.752, "Bader_charge_e": -0.05}]}, "search": "66 relaxations at neighbouring places, 46 NEBs and 47 saddles", "hops": [{"hop": "from H₂ to one H on metal and a hydroxyl", "saddles_on_the_way": 1, "H_moves_Å": [1.19, 0.88], "film's_change": {"furthest_move": "In by 0.25 Å"}, "saddle": {"its_unstable_mode_moves_most": "H", "hydrogen": [{"nearest_O_Å": 1.27, "next_O_Å": 2.75, "between_those_O_Å": 3.14, "nearest_O's_metals": "Ga at 1.94 Å (4 O), Zn at 2.01 Å (4 O), In at 2.18 Å (6 O)", "other_H_Å": 0.987, "Bader_charge_e": 0.41}, {"nearest_O_Å": 2.253, "its_metals": "In at 2.00 Å (4 O)", "other_H_Å": 0.987, "Bader_charge_e": -0.38}], "atoms_within_3.5_Å_of_the_moving_H_xyz": "H 0.00 0.00 0.00; H -0.45 0.27 -0.84; O 0.43 -0.43 1.12; Zn -1.41 -0.77 1.85; In -2.09 1.39 -1.00; Ga 0.69 0.94 2.46; O -2.56 0.51 0.88; In 1.38 -2.39 1.18; O -1.13 -2.30 -1.68; O -0.85 2.97 -0.66; O 1.02 2.51 1.65; O 2.06 -0.49 -2.57; O 2.17 -2.46 -0.82; O -1.02 0.79 3.15; In 0.90 -2.21 -2.53", "imaginary_wavenumber_cm⁻¹": 920}, "end": {"hydrogen_is": "one H on metal and a hydroxyl", "hydrogen": [{"nearest_O_Å": 0.979, "next_O_Å": 2.97, "between_those_O_Å": 3.02, "nearest_O's_metals": "Ga at 2.01 Å (4 O), Zn at 2.06 Å (4 O), In at 2.25 Å (6 O)", "other_H_Å": 1.891, "Bader_charge_e": 0.61}, {"nearest_O_Å": 2.66, "its_metals": "In at 1.77 Å (4 O)", "other_H_Å": 1.891, "Bader_charge_e": -0.39}]}, "end_over_the_start_eV": {"r²SCAN": 0.15, "HSE06": 0.03, "DD-PBE0": 0.02, "HISS": 0.01, "HSE06, relaxed": 0.03}, "barrier_eV": {"r²SCAN": 0.44, "HSE06": 0.44, "DD-PBE0": 0.46, "HISS": 0.52, "HSE06, relaxed": 0.45}, "barrier's_range_across_methods": {"eV": 0.08, "percent_of_their_mean": 17}, "zero-point_change_eV": -0.02, "rates": {"100 °C": {"prefactor_THz": 6.0, "log10_of_the_rate_per_second": {"r²SCAN": 6.8, "HSE06": 6.8, "DD-PBE0": 6.6, "HISS": 5.7, "HSE06, relaxed": 6.7}, "range_in_decades": 1.1, "H's_rate_over_D's": 3.2}, "250 °C": {"prefactor_THz": 2.6, "log10_of_the_rate_per_second": {"r²SCAN": 8.1, "HSE06": 8.1, "DD-PBE0": 8.0, "HISS": 7.4, "HSE06, relaxed": 8.1}, "range_in_decades": 0.8, "H's_rate_over_D's": 2.6}, "400 °C": {"prefactor_THz": 1.6, "log10_of_the_rate_per_second": {"r²SCAN": 8.9, "HSE06": 8.9, "DD-PBE0": 8.8, "HISS": 8.3, "HSE06, relaxed": 8.8}, "range_in_decades": 0.6, "H's_rate_over_D's": 2.2}}}, {"hop": "from H₂ to one H on metal and a hydroxyl", "saddles_on_the_way": 1, "H_moves_Å": [0.99, 1.35], "film's_change": {"furthest_move": "O by 0.50 Å"}, "saddle": {"its_unstable_mode_moves_most": "H", "hydrogen": [{"nearest_O_Å": 2.268, "its_metals": "In at 2.04 Å (4 O)", "other_H_Å": 0.963, "Bader_charge_e": -0.36}, {"nearest_O_Å": 1.314, "next_O_Å": 2.76, "between_those_O_Å": 2.75, "nearest_O's_metals": "Zn at 1.95 Å (4 O), In at 2.10 Å (5 O), In at 2.21 Å (5 O)", "other_H_Å": 0.963, "Bader_charge_e": 0.38}], "atoms_within_3.5_Å_of_the_moving_H_xyz": "H 0.00 0.00 0.00; H -0.89 0.24 0.29; O 1.10 -0.46 -0.55; In 0.21 -2.47 -0.79; In 1.34 0.93 -2.11; O -0.87 -1.36 -2.24; Zn 2.70 -1.13 0.33; In -2.65 1.20 0.64; O -1.79 -2.48 0.04; O -0.59 1.87 -2.35; O -0.08 -0.70 2.99; O 1.54 -2.66 0.85; Ga -2.49 -1.59 -1.37; O -1.45 2.78 1.06; O 2.42 2.12 -0.88; O -3.23 0.15 -1.26", "imaginary_wavenumber_cm⁻¹": 831}, "end": {"hydrogen_is": "one H on metal and a hydroxyl", "hydrogen": [{"nearest_O_Å": 2.592, "its_metals": "In at 1.75 Å (4 O)", "other_H_Å": 2.178, "Bader_charge_e": -0.37}, {"nearest_O_Å": 0.973, "next_O_Å": 2.86, "between_those_O_Å": 2.83, "nearest_O's_metals": "Zn at 1.99 Å (4 O), In at 2.16 Å (5 O), In at 2.34 Å (5 O)", "other_H_Å": 2.178, "Bader_charge_e": 0.6}]}, "end_over_the_start_eV": {"r²SCAN": -0.07, "HSE06": -0.16, "DD-PBE0": -0.16, "HISS": -0.11, "HSE06, relaxed": -0.16}, "barrier_eV": {"r²SCAN": 0.46, "HSE06": 0.52, "DD-PBE0": 0.55, "HISS": 0.71, "HSE06, relaxed": 0.52}, "barrier's_range_across_methods": {"eV": 0.25, "percent_of_their_mean": 46}, "zero-point_change_eV": -0.06, "rates": {"100 °C": {"prefactor_THz": 12.0, "log10_of_the_rate_per_second": {"r²SCAN": 6.9, "HSE06": 6.0, "DD-PBE0": 5.6, "HISS": 3.5, "HSE06, relaxed": 6.0}, "range_in_decades": 3.4, "H's_rate_over_D's": 3.2}, "250 °C": {"prefactor_THz": 4.4, "log10_of_the_rate_per_second": {"r²SCAN": 8.3, "HSE06": 7.6, "DD-PBE0": 7.3, "HISS": 5.8, "HSE06, relaxed": 7.6}, "range_in_decades": 2.4, "H's_rate_over_D's": 2.5}, "400 °C": {"prefactor_THz": 2.5, "log10_of_the_rate_per_second": {"r²SCAN": 9.0, "HSE06": 8.5, "DD-PBE0": 8.3, "HISS": 7.1, "HSE06, relaxed": 8.5}, "range_in_decades": 1.9, "H's_rate_over_D's": 2.2}}}, {"hop": "H₂ moves to another place", "saddles_on_the_way": 1, "H_moves_Å": [5.49, 5.55], "film's_change": {"furthest_move": "O by 0.13 Å"}, "saddle": {"its_unstable_mode_moves_most": "H", "hydrogen": [{"nearest_O_Å": 2.102, "its_metals": "In at 2.25 Å (4 O)", "other_H_Å": 0.757, "Bader_charge_e": -0.1}, {"nearest_O_Å": 1.829, "other_H_Å": 0.757, "Bader_charge_e": 0.07}], "atoms_within_3.5_Å_of_the_moving_H_xyz": "H 0.00 0.00 0.00; H 0.66 -0.29 -0.21; O -0.11 1.36 1.60; In 0.13 2.22 -0.34; Zn -1.63 0.10 1.58; O -0.80 -1.70 1.61; O 1.40 -1.70 -1.13; O -0.10 1.09 -2.26; Ga 0.66 -0.68 -2.47; Zn 0.68 -2.54 0.48; Zn 1.10 0.05 2.52; O -3.01 0.90 0.57", "imaginary_wavenumber_cm⁻¹": 326}, "end": {"hydrogen_is": "H₂", "hydrogen": [{"nearest_O_Å": 2.173, "other_H_Å": 0.751, "Bader_charge_e": 0.05}, {"nearest_O_Å": 2.42, "its_metals": "Zn at 2.24 Å (4 O)", "other_H_Å": 0.751, "Bader_charge_e": -0.06}]}, "end_over_the_start_eV": {"r²SCAN": 0.13, "HSE06": 0.16, "DD-PBE0": 0.16, "HISS": 0.18, "HSE06, relaxed": 0.16}, "barrier_eV": {"r²SCAN": 0.97, "HSE06": 0.97, "DD-PBE0": 0.96, "HISS": 1.0, "HSE06, relaxed": 0.97}, "barrier's_range_across_methods": {"eV": 0.04, "percent_of_their_mean": 4}, "zero-point_change_eV": 0.05, "rates": {"100 °C": {"prefactor_THz": 0.45, "log10_of_the_rate_per_second": {"r²SCAN": -1.4, "HSE06": -1.4, "DD-PBE0": -1.4, "HISS": -1.8, "HSE06, relaxed": -1.4}, "range_in_decades": 0.5, "H's_rate_over_D's": 1.2}, "250 °C": {"prefactor_THz": 0.56, "log10_of_the_rate_per_second": {"r²SCAN": 2.4, "HSE06": 2.5, "DD-PBE0": 2.5, "HISS": 2.1, "HSE06, relaxed": 2.4}, "range_in_decades": 0.3, "H's_rate_over_D's": 1.3}, "400 °C": {"prefactor_THz": 0.61, "log10_of_the_rate_per_second": {"r²SCAN": 4.5, "HSE06": 4.6, "DD-PBE0": 4.6, "HISS": 4.3, "HSE06, relaxed": 4.6}, "range_in_decades": 0.3, "H's_rate_over_D's": 1.3}}}], "notes": ["It also shifts to and from a neighbouring place, over less than 0.2 eV and with too low a barrier back to count as a hop."]}], "note_on_the_runs": "A run of rough relaxations has up to four, with the time of all and the steps of the longest.", "run_times": ["rough r²SCAN relaxations of a search, in our DFT code, 18 runs (170 atoms): 106 to 620 s each on 8 vCPUs (AMD EPYC).", "rough r²SCAN bands, with their saddles and descents, in our DFT code, 46 runs (170 atoms): 235 to 2,566 s each on 8 vCPUs (AMD EPYC).", "r²SCAN saddle search and single point, in our DFT code, 3 runs (170 atoms): 304 to 308 s each on 8 vCPUs (AMD EPYC).", "single points in HSE06, DD-PBE0, HISS, with the search for lower states, in our DFT code, 2 runs (170 atoms): 58 s each on one H100.", "HSE06 saddle search and single point, in our DFT code, 3 runs (170 atoms): 29 to 32 s each on one H200.", "r²SCAN relaxation and single point, in our DFT code, 3 runs (170 atoms): 253 to 262 s each on 8 vCPUs (AMD EPYC).", "single points in HSE06, DD-PBE0, HISS, with the search for lower states, in our DFT code, 4 runs (170 atoms): 38 to 62 s each on one H200.", "HSE06 relaxation and single point, in our DFT code, 3 runs (170 atoms): 25 to 27 s each on one H200.", "the whole cell's rough r²SCAN force constants, by finite differences, in our DFT code, 4 runs (170 atoms): 179 to 211 s each on one H200."]}